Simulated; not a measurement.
{"formula": "FrLiTe", "space_group": "P4/nmm", "property": "effective masses", "method": {"name": "r²SCAN+rVV10 without spin–orbit coupling or phonons, as the bare bands' conductivity masses, averaged over each edge's carriers at 300 K", "program": "The DFT code and BoltzTraP2 26.3.1", "known_error": "In our tests against HSE06 with spin–orbit coupling, r²SCAN's mean masses were 8% off for the electrons of 12 semiconductors and 13% off for the holes of nine, which were mostly too light."}, "notes": ["A carrier's mass is the harmonic mean over directions.", "The distance to the next band is the least at one k-point, among the states within 0.1 eV of the edge.", "Spin–orbit coupling on its heavy atoms can change the masses markedly.", "Spin–orbit coupling splits a degenerate valence top, and can make the holes' density-of-states mass lighter.", "The remaining notes are on the crystal's structure and ground state.", "Nearly all the compounds of Fr from which the hull is built are copies of like elements' compounds, so a missing competing phase is likelier than usual.", "The gap in r²SCAN+rVV10 is typically 20 to 30% too narrow, by our tests.", "With spin–orbit coupling a gap in r²SCAN+rVV10 is usually too narrow, so it needn't be nearer the real one than the gap without."], "values": {"electron_mass_mₑ": 0.26, "electron_masses_by_direction_mₑ": {"in the ab plane": 0.26, "along c": 0.25}, "electron_density_of_states_mass_mₑ": 0.25, "effective_density_of_conduction_states_at_300_K_per_cm3": 3.1e+18, "conduction_bottom_at": "Γ", "distance_to_the_next_conduction_band_eV": 0.02, "hole_mass_mₑ": 1.1, "hole_masses_by_direction_mₑ": {"in the ab plane": 0.84, "along c": 3.7}, "hole_density_of_states_mass_mₑ": 2.1, "effective_density_of_valence_states_at_300_K_per_cm3": 7.5e+19, "valence_top_at": "Z", "distance_to_the_next_valence_band_eV": 0.0}, "structure": {"origin_choice": 2, "cell": {"a": 5.036, "c": 8.423}, "sites": [["Fr", "2c", 0.25, 0.25, 0.3466], ["Li", "2a", 0.75, 0.25, 0], ["Te", "2c", 0.25, 0.25, 0.8303]], "relaxed_in": "r²SCAN+rVV10", "starting_structure": "a guess, made by putting other elements into another crystal's structure, with its cell estimated from like compounds, by learned potentials and a fit to DFT's volumes"}, "ground_state": {"method": "r²SCAN+rVV10", "program": "dft", "energy_above_hull_meV_per_atom": 0, "magnetic_order": "none"}, "notes_on_the_results": {"notes": ["Two bands meet at the valence top, to within 5 meV."]}, "run_times": {"this_property": ["r²SCAN+rVV10 single point with band energies (6 atoms, 75 k-points, bands at 39 k-points): 35 s on 4 vCPUs (Intel Xeon).", "r²SCAN+rVV10 single point with band energies, 5 runs (6 atoms, 75 k-points): from 15 s (bands at 252 k-points) to 23 s (bands at 320 k-points) on 16 vCPUs (Intel Xeon), summing to 98 s.", "BoltzTraP2, band interpolation and Boltzmann transport (6 atoms, 5 bands, 601 irreducible k-points): 16 s on 4 vCPUs (AMD EPYC).", "Together these used 30 vCPU-minutes."]}}